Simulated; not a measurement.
{"formula": "SrAlBi", "space_group": "Pnma", "property": "orbital make-up of the electronic states", "method": {"name": "r²SCAN+rVV10, with Löwdin's projections of the states", "program": "our DFT code", "known_error": "In our tests on 61 crystals, our DFT code and VASP agreed within 0.05 eV on a centre and 1 point on a share nine times in ten, but another choice of orbitals often changes a share by 10 to 60% of itself, and typically moves a centre by 0.1 eV, or by 0.3 for an early metal's d and 0.7 for a metal's p."}, "notes": ["Our DFT code projects the states on free atoms' orbitals, made orthogonal by Löwdin's method, and our own script averages over energy, so counts and shares are approximate.", "A shell's centre is the mean energy of the middle 80% of its filled states, over all its element's atoms, and its marks are the means around their 10% and 90% points. Its count includes its share of the bonds, so a formally empty shell has one too.", "Energies are from the Fermi level, and states are counted down to −17 eV. A shell may have gaps between its marks, so its centre is a mean and needn't be a level. Weight in a distant band can pull a mark far out, and the centre too.", "Densities of states are of both spins, and are converged to about 5%, except beside narrow peaks and in dips. Those at the Fermi level are averaged over about 0.1 eV, so beside a steep edge they take in its tail.", "The rest of the states lies in shells that aren't named, such as most elements' outer s, or in no orbital, as between the atoms. Most metals' empty p shells aren't projected on, so their neighbours' counts and shares take in part of that weight.", "The empty d shell of Sr is projected on for the shares, and not for the counts.", "The d shell of Sr is wide enough to take in part of the neighbours' states, so its weight at the Fermi level can be too high.", "These states are calculated without spin–orbit coupling, which would split Bi 6p."], "caution": "The crystal's structure or ground state is in some doubt; see the notes after the results.", "values": {"filled_shells": {"Al 3p": {"electrons_per_atom": 2.2, "centre_eV": null, "lower_mark_eV": null, "upper_mark_eV": -1.2}, "Bi 6s": {"electrons_per_atom": 1.7, "centre_eV": -11.18, "lower_mark_eV": -11.5, "upper_mark_eV": -8.6}, "Bi 6p": {"electrons_per_atom": 4.3, "centre_eV": -2.36, "lower_mark_eV": -4.6, "upper_mark_eV": -1.2}}, "states_at_the_fermi_level_per_eV_per_atom": 0.16, "mean_states_per_eV_per_atom_in_ranges_from_the_fermi_level": {"−1.5 to 0 eV": 0.26, "−0.3 to 0 eV": 0.12, "0 to 0.3 eV": 0.18, "0 to 1.5 eV": 0.44}, "shares_at_the_fermi_level_percent": {"Al 3p": 39, "Bi 6p": 22, "Sr 4d": 21, "Bi 6s": 3, "the rest": 14}, "states_at_the_fermi_level_per_eV_per_atom_of_its_element": {"Sr 4d": 0.1, "Al 3p": 0.19, "Bi 6s": 0.015, "Bi 6p": 0.11}}, "structure": {"cell": {"a": 8.229, "b": 4.892, "c": 9.462}, "sites": [["Sr", "4c", 0.1231, 0.25, 0.1758], ["Al", "4c", 0.4949, 0.25, 0.9371], ["Bi", "4c", 0.1622, 0.25, 0.8276]], "relaxed_in": "r²SCAN+rVV10", "starting_structure": "a guess, made by putting other elements into a known structure and scaling its cell"}, "ground_state": {"method": "r²SCAN+rVV10", "program": "our DFT code", "energy_above_hull_meV_per_atom": 111, "magnetic_order": "none"}, "notes_on_the_results": {"notes": ["Part of Al 3p lies far down, among the s bands, which pull its lower mark down to −8.4 eV, and can pull its centre too, which comes out at −3.24 eV, so neither is given as a value.", "Within 1.5 eV of the Fermi level the density of states, per eV and atom and averaged over about 0.1 eV, is highest (0.70) at the lower end of that range. Within 1.5 eV of the Fermi level it is lowest (0.099) at −0.30 eV.", "The remaining notes are on the crystal's structure and ground state.", "The ground state's bands, in r²SCAN+rVV10, touch or overlap only slightly, and that functional can close a real gap."]}, "run_times": {"this_property": ["Our DFT code, r²SCAN+rVV10 single point with density of states, 2 runs (12 atoms, 140 k-points, 784-point k-mesh for the density of states): 32 to 38 s each on 16 vCPUs (AMD EPYC).", "Of these, the runs added for the analysis of the shells (methods run: r²SCAN+rVV10) used 10 vCPU-minutes.", "Of these, the runs added for the analysis of the Fermi level (methods run: r²SCAN+rVV10) used 8.5 vCPU-minutes.", "A calculation may also rest on runs that weren't added for it."]}}